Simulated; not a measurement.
{"series": "Reactions of Ir(Me-amd)(CO)2 in the gas: exchange at Ir–Me-amd", "what_changes": "the other molecule", "about": "These values are gathered from the members' own records, and the series may have further members that aren't given here. A pair of members is compared in the methods that have both. The methods disagree on it if two put it in opposite orders, each by more than any stated margin, and it's otherwise too close to tell if one is within that margin. Signs are counted likewise. A percentage is null where the mean size is within the margin. Agreement between methods doesn't show that they're right.", "quantities": [{"quantity": "the reaction's enthalpy at 298 K, in kJ/mol", "methods_and_checks": ["Single points in def2-TZVPD in PySCF, on ωB97X-D3(BJ) structures (or in a few cases ωB97X-V's) that the learned potential OrbMol-v2 proposed, with harmonic thermal terms. Each is one reaction of free molecules in the gas, which was listed by rule, and the pair may react faster in another way. Against measurements on small molecules, ωB97M-V missed three of our five marks. Its reaction enthalpies are off by 7 kJ/mol on average (8%) in 27 cases with no transition metal, which passed, and by 20 (24%) in 14 with one, which missed. Its 16 rates of abstraction are off threefold on average, which passed. Its 12 other rates are off twentyfold, and their changes between like cases by 106%, which missed. The worst are its only two of transition metals: Ti(NMe2)4 with NH3 is ten million times too slow, for no known reason, and Fe(CO)4 with H2, which changes spin, 20,000 times too fast. Its 20 activation energies are off by 7 kJ/mol (42%), which missed. In that order CCSD(T), which lacks that Ti case, is off by 6%, 16%, elevenfold, eightfold and 21%. Four more cases have no calculated rate. Nearly all the rates are of silanes and germanes, and none is of Mo, W, Ru, Rh or Ir, nor of an exchange between centres, a silylation, an addition to an oxo or a transfer of O."], "members": [{"member": "Ir(Me-amd)(CO)2 + Al(CH3)3 → Ir(CH3)(CO)2 + Al(Me-amd)(CH3)2 (Me-amd is N,N'-dimethylacetamidinate, C4H9N2)", "note": "Its own record has doubts.", "ωB97M-V": 28.0, "PW6B95-D3(BJ)": 25.7, "PBE0-D3(BJ)": 29.1, "r²SCAN-D4": 26.1}, {"member": "Ir(Me-amd)(CO)2 + AlCl3 → IrCl(CO)2 + Al(Me-amd)Cl2 (Me-amd is N,N'-dimethylacetamidinate, C4H9N2)", "note": "Its own record has doubts.", "ωB97M-V": -0.7, "PW6B95-D3(BJ)": -7.0, "PBE0-D3(BJ)": -5.2, "r²SCAN-D4": -7.0}, {"member": "Ir(Me-amd)(CO)2 + AlH3 → IrH(CO)2 + AlH2(Me-amd) (Me-amd is N,N'-dimethylacetamidinate, C4H9N2)", "note": "Its own record has doubts.", "ωB97M-V": -22.3, "PW6B95-D3(BJ)": -28.5, "PBE0-D3(BJ)": -22.3, "r²SCAN-D4": -24.6}, {"member": "Ir(Me-amd)(CO)2 + BH3 → IrH(CO)2 + BH2N(C(CH3)(NCH3))(CH3) (Me-amd is N,N'-dimethylacetamidinate, C4H9N2)", "note": "Its own record has doubts.", "ωB97M-V": 31.4, "PW6B95-D3(BJ)": 17.2, "PBE0-D3(BJ)": 19.6, "r²SCAN-D4": 28.8}, {"member": "Ir(Me-amd)(CO)2 + CH3OH → Ir(CH3O)(CO)2 + HMe-amd (Me-amd is N,N'-dimethylacetamidinate, C4H9N2)", "ωB97M-V": 128.9, "PW6B95-D3(BJ)": 123.6, "PBE0-D3(BJ)": 125.8, "r²SCAN-D4": 112.0}, {"member": "Ir(Me-amd)(CO)2 + HCOOH → Ir(HCOO)(CO)2 + HMe-amd (Me-amd is N,N'-dimethylacetamidinate, C4H9N2)", "ωB97M-V": 29.2, "PW6B95-D3(BJ)": 32.0, "PBE0-D3(BJ)": 39.9, "r²SCAN-D4": 30.5}, {"member": "Ir(Me-amd)(CO)2 + HCl → IrCl(CO)2 + HMe-amd (Me-amd is N,N'-dimethylacetamidinate, C4H9N2)", "note": "Its own record has doubts.", "ωB97M-V": 67.3, "PW6B95-D3(BJ)": 63.5, "PBE0-D3(BJ)": 65.2, "r²SCAN-D4": 61.6}, {"member": "Ir(Me-amd)(CO)2 + HI → IrI(CO)2 + HMe-amd (Me-amd is N,N'-dimethylacetamidinate, C4H9N2)", "note": "Its own record has doubts.", "ωB97M-V": 47.7, "PW6B95-D3(BJ)": 40.7, "PBE0-D3(BJ)": 42.3, "r²SCAN-D4": 43.4}, {"member": "Ir(Me-amd)(CO)2 + N2H4 → Ir(NH2NH)(CO)2 + HMe-amd (Me-amd is N,N'-dimethylacetamidinate, C4H9N2)", "note": "Its own record has doubts.", "ωB97M-V": 56.9, "PW6B95-D3(BJ)": 55.4, "PBE0-D3(BJ)": 57.4, "r²SCAN-D4": 49.9}, {"member": "Ir(Me-amd)(CO)2 + Si2H6 → Ir(SiH3)(CO)2 + SiH3N(C(CH3)(NCH3))(CH3) (Me-amd is N,N'-dimethylacetamidinate, C4H9N2)", "ωB97M-V": 59.9, "PW6B95-D3(BJ)": 59.5, "PBE0-D3(BJ)": 72.1, "r²SCAN-D4": 70.9}, {"member": "Ir(Me-amd)(CO)2 + Si2H6 → IrH(CO)2 + CH3NC(CH3)N(CH3)SiH2SiH3 (Me-amd is N,N'-dimethylacetamidinate, C4H9N2)", "ωB97M-V": 115.5, "PW6B95-D3(BJ)": 114.9, "PBE0-D3(BJ)": 121.2, "r²SCAN-D4": 125.9}, {"member": "Ir(Me-amd)(CO)2 + SiH2Cl2 → IrCl(CO)2 + SiH2ClN(C(CH3)(NCH3))(CH3) (Me-amd is N,N'-dimethylacetamidinate, C4H9N2)", "ωB97M-V": 81.9, "PW6B95-D3(BJ)": 74.1, "PBE0-D3(BJ)": 76.7, "r²SCAN-D4": 78.0}, {"member": "Ir(Me-amd)(CO)2 + SiH3N(CH3)2 → Ir(N(CH3)2)(CO)2 + SiH3N(C(CH3)(NCH3))(CH3) (Me-amd is N,N'-dimethylacetamidinate, C4H9N2)", "note": "Its own record has doubts.", "ωB97M-V": 108.2, "PW6B95-D3(BJ)": 99.7, "PBE0-D3(BJ)": 100.4, "r²SCAN-D4": 91.8}, {"member": "Ir(Me-amd)(CO)2 + SiH4 → Ir(SiH3)(CO)2 + HMe-amd (Me-amd is N,N'-dimethylacetamidinate, C4H9N2)", "ωB97M-V": 114.0, "PW6B95-D3(BJ)": 107.1, "PBE0-D3(BJ)": 109.5, "r²SCAN-D4": 114.2}, {"member": "Ir(Me-amd)(CO)2 + Zn(C2H5)2 → Ir(C2H5)(CO)2 + Zn(Me-amd)(C2H5) (Me-amd is N,N'-dimethylacetamidinate, C4H9N2)", "note": "Its own record has doubts.", "ωB97M-V": 50.8, "PW6B95-D3(BJ)": 49.9, "PBE0-D3(BJ)": 53.8, "r²SCAN-D4": 52.6}], "agreement": {"margin": 4.0, "all methods": {"on_each_member's_sign": {"agree": 14, "disagree": 0, "too_close_to_tell": 1}, "on_each_pair's_order": {"agree": 94, "disagree": 2, "too_close_to_tell": 9}}, "PW6B95-D3(BJ) against ωB97M-V": {"on_each_member's_sign": {"agree": 14, "disagree": 0, "too_close_to_tell": 1}, "on_each_pair's_order": {"agree": 98, "disagree": 0, "too_close_to_tell": 7}, "mean_difference": -4.59, "mean_absolute_difference_as_percent_of_the_mean_size": 7.9, "mean_absolute_difference_in_changes_between_members_as_percent_of_their_mean_size": 9.4}, "PBE0-D3(BJ) against ωB97M-V": {"on_each_member's_sign": {"agree": 14, "disagree": 0, "too_close_to_tell": 1}, "on_each_pair's_order": {"agree": 96, "disagree": 1, "too_close_to_tell": 8}, "mean_difference": -0.747, "mean_absolute_difference_as_percent_of_the_mean_size": 8.2, "mean_absolute_difference_in_changes_between_members_as_percent_of_their_mean_size": 14.7}, "r²SCAN-D4 against ωB97M-V": {"on_each_member's_sign": {"agree": 14, "disagree": 0, "too_close_to_tell": 1}, "on_each_pair's_order": {"agree": 95, "disagree": 2, "too_close_to_tell": 8}, "mean_difference": -2.84, "mean_absolute_difference_as_percent_of_the_mean_size": 9.8, "mean_absolute_difference_in_changes_between_members_as_percent_of_their_mean_size": 16.8}}}, {"quantity": "the enthalpy of the fastest path's highest saddle over the free reactants at 298 K, in kJ/mol", "methods_and_checks": ["Single points in def2-TZVPD in PySCF, on ωB97X-D3(BJ) structures (or in a few cases ωB97X-V's) that the learned potential OrbMol-v2 proposed, with harmonic thermal terms. Each is one reaction of free molecules in the gas, which was listed by rule, and the pair may react faster in another way. Against measurements on small molecules, ωB97M-V missed three of our five marks. Its reaction enthalpies are off by 7 kJ/mol on average (8%) in 27 cases with no transition metal, which passed, and by 20 (24%) in 14 with one, which missed. Its 16 rates of abstraction are off threefold on average, which passed. Its 12 other rates are off twentyfold, and their changes between like cases by 106%, which missed. The worst are its only two of transition metals: Ti(NMe2)4 with NH3 is ten million times too slow, for no known reason, and Fe(CO)4 with H2, which changes spin, 20,000 times too fast. Its 20 activation energies are off by 7 kJ/mol (42%), which missed. In that order CCSD(T), which lacks that Ti case, is off by 6%, 16%, elevenfold, eightfold and 21%. Four more cases have no calculated rate. Nearly all the rates are of silanes and germanes, and none is of Mo, W, Ru, Rh or Ir, nor of an exchange between centres, a silylation, an addition to an oxo or a transfer of O."], "members": [{"member": "Ir(Me-amd)(CO)2 + Al(CH3)3 → Ir(CH3)(CO)2 + Al(Me-amd)(CH3)2 (Me-amd is N,N'-dimethylacetamidinate, C4H9N2)", "note": "Its own record has doubts.", "ωB97M-V": -38.5, "PW6B95-D3(BJ)": -31.8, "PBE0-D3(BJ)": -32.4, "r²SCAN-D4": -33.3}, {"member": "Ir(Me-amd)(CO)2 + AlCl3 → IrCl(CO)2 + Al(Me-amd)Cl2 (Me-amd is N,N'-dimethylacetamidinate, C4H9N2)", "note": "Its own record has doubts.", "ωB97M-V": -125.9, "PW6B95-D3(BJ)": -118.2, "PBE0-D3(BJ)": -119.8, "r²SCAN-D4": -115.3}, {"member": "Ir(Me-amd)(CO)2 + BH3 → IrH(CO)2 + BH2N(C(CH3)(NCH3))(CH3) (Me-amd is N,N'-dimethylacetamidinate, C4H9N2)", "note": "Its own record has doubts.", "ωB97M-V": -101.5, "PW6B95-D3(BJ)": -99.9, "PBE0-D3(BJ)": -108.8, "r²SCAN-D4": -104.4}, {"member": "Ir(Me-amd)(CO)2 + HCOOH → Ir(HCOO)(CO)2 + HMe-amd (Me-amd is N,N'-dimethylacetamidinate, C4H9N2)", "ωB97M-V": 15.4, "PW6B95-D3(BJ)": 27.4, "PBE0-D3(BJ)": 17.3, "r²SCAN-D4": 10.1}, {"member": "Ir(Me-amd)(CO)2 + HCl → IrCl(CO)2 + HMe-amd (Me-amd is N,N'-dimethylacetamidinate, C4H9N2)", "note": "Its own record has doubts.", "ωB97M-V": -2.7, "PW6B95-D3(BJ)": 3.0, "PBE0-D3(BJ)": -6.1, "r²SCAN-D4": -7.2}, {"member": "Ir(Me-amd)(CO)2 + HI → IrI(CO)2 + HMe-amd (Me-amd is N,N'-dimethylacetamidinate, C4H9N2)", "note": "Its own record has doubts.", "ωB97M-V": -21.5, "PW6B95-D3(BJ)": -20.6, "PBE0-D3(BJ)": -32.6, "r²SCAN-D4": -32.6}, {"member": "Ir(Me-amd)(CO)2 + N2H4 → Ir(NH2NH)(CO)2 + HMe-amd (Me-amd is N,N'-dimethylacetamidinate, C4H9N2)", "note": "Its own record has doubts.", "ωB97M-V": -17.5, "PW6B95-D3(BJ)": -9.5, "PBE0-D3(BJ)": -26.8, "r²SCAN-D4": -34.8}, {"member": "Ir(Me-amd)(CO)2 + Si2H6 → Ir(SiH3)(CO)2 + SiH3N(C(CH3)(NCH3))(CH3) (Me-amd is N,N'-dimethylacetamidinate, C4H9N2)", "ωB97M-V": 37.9, "PW6B95-D3(BJ)": 36.5, "PBE0-D3(BJ)": 32.6, "r²SCAN-D4": 34.6}, {"member": "Ir(Me-amd)(CO)2 + Si2H6 → IrH(CO)2 + CH3NC(CH3)N(CH3)SiH2SiH3 (Me-amd is N,N'-dimethylacetamidinate, C4H9N2)", "ωB97M-V": 40.9, "PW6B95-D3(BJ)": 45.9, "PBE0-D3(BJ)": 42.4, "r²SCAN-D4": 45.4}, {"member": "Ir(Me-amd)(CO)2 + SiH2Cl2 → IrCl(CO)2 + SiH2ClN(C(CH3)(NCH3))(CH3) (Me-amd is N,N'-dimethylacetamidinate, C4H9N2)", "ωB97M-V": 34.5, "PW6B95-D3(BJ)": 41.7, "PBE0-D3(BJ)": 39.4, "r²SCAN-D4": 46.8}, {"member": "Ir(Me-amd)(CO)2 + SiH3N(CH3)2 → Ir(N(CH3)2)(CO)2 + SiH3N(C(CH3)(NCH3))(CH3) (Me-amd is N,N'-dimethylacetamidinate, C4H9N2)", "note": "Its own record has doubts.", "ωB97M-V": 60.1, "PW6B95-D3(BJ)": 67.7, "PBE0-D3(BJ)": 68.9, "r²SCAN-D4": 63.9}, {"member": "Ir(Me-amd)(CO)2 + SiH4 → Ir(SiH3)(CO)2 + HMe-amd (Me-amd is N,N'-dimethylacetamidinate, C4H9N2)", "ωB97M-V": 59.0, "PW6B95-D3(BJ)": 57.9, "PBE0-D3(BJ)": 42.4, "r²SCAN-D4": 37.8}], "agreement": {"margin": 4.0, "all methods": {"on_each_member's_sign": {"agree": 11, "disagree": 0, "too_close_to_tell": 1}, "on_each_pair's_order": {"agree": 56, "disagree": 2, "too_close_to_tell": 8}}, "PW6B95-D3(BJ) against ωB97M-V": {"on_each_member's_sign": {"agree": 11, "disagree": 0, "too_close_to_tell": 1}, "on_each_pair's_order": {"agree": 62, "disagree": 0, "too_close_to_tell": 4}, "mean_difference": 4.99, "mean_absolute_difference_as_percent_of_the_mean_size": 11.7, "mean_absolute_difference_in_changes_between_members_as_percent_of_their_mean_size": 7.0}, "PBE0-D3(BJ) against ωB97M-V": {"on_each_member's_sign": {"agree": 11, "disagree": 0, "too_close_to_tell": 1}, "on_each_pair's_order": {"agree": 58, "disagree": 0, "too_close_to_tell": 8}, "mean_difference": -1.97, "mean_absolute_difference_as_percent_of_the_mean_size": 14.8, "mean_absolute_difference_in_changes_between_members_as_percent_of_their_mean_size": 13.9}, "r²SCAN-D4 against ωB97M-V": {"on_each_member's_sign": {"agree": 11, "disagree": 0, "too_close_to_tell": 1}, "on_each_pair's_order": {"agree": 56, "disagree": 2, "too_close_to_tell": 8}, "mean_difference": -2.43, "mean_absolute_difference_as_percent_of_the_mean_size": 18.4, "mean_absolute_difference_in_changes_between_members_as_percent_of_their_mean_size": 17.9}}}]}